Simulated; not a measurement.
{"reaction": "Sc(N(CH3)2)3 + OH → Sc(CH3NCH2)(N(CH3)2)2 + H2O", "what": "Abstraction in the gas: OH takes H from C.", "about": "One reaction of two uncharged molecules in the gas. The first is a precursor for atomic layer or chemical vapour deposition, a fragment of one or the product of its earlier exchanges, and the other a co-reactant, etchant, by-product or radical that it may meet. Such reactions run where doses overlap, and are only analogues of those on a surface. The reaction was listed by rule, so the same pair may react faster in another way, and its molecules may never have been made. Each is taken as a monomer, though some, such as BH3 and many of Al's, dimerise. Formulas show which atoms are joined, and no multiple bonds.", "method": {"program": "PySCF 2.15.1, in Gaussian basis sets with density fitting. Elements beyond Kr have scalar-relativistic core potentials, and lighter ones no relativity.", "search": "The learned potential OrbMol-v2 searched each molecule's shapes, conformers and spins. It sought the path from random guesses with the bonds half made, and by drawing the free molecules together, and followed each saddle down on both sides. Isomers of one complex are taken to interconvert freely.", "structures": "The lowest few forms of each molecule and the lowest path's saddles were relaxed in ωB97X-D3(BJ), in def2-TZVP with def2-SVP on C and H. So were that path's intermediates, and the reactants' complex and the deepest one where the potential binds them by over 34 kJ/mol, in one whole spin. That functional also gave the harmonic vibrations (by finite differences), the dipoles, the Mayer bond orders and the Hirshfeld charges, whose free atoms are spherical, spin-restricted Hartree–Fock ones.", "energies": "Single points on those structures in def2-TZVPD, with no counterpoise correction. ωB97M-V is the main method, and each molecule has the spin that is lowest in it. Open shells are unrestricted, and so is a singlet saddle, pair's complex or molecule with a partly filled d shell, where ωB97X-D3(BJ) finds that lower. Those states were tested for stability only in that functional, from which the others start. The d⁰ molecules of Cr, Ru and Os were tested too, unless a doubt says otherwise, but are taken as open shells only where all four functionals prefer that by 8 kJ/mol or more, since exact exchange favours it. Other singlet molecules are restricted and untested. r²SCAN has no exact exchange, and usually puts barriers too low. Spin–orbit coupling is left out, but for the levels of free O, OH and halogen atoms, which are from separate first-order PBE0 runs in our DFT code.", "thermal_terms": "Ideal gases at 1 bar, of rigid rotors with unscaled harmonic vibrations, each in one conformer. The entropy of modes under about 100 cm⁻¹ is damped by Grimme's formula. All the methods share these terms.", "rates": "Transition-state theory from the free reactants over each saddle, with Eckart's tunnelling. That is in series with their meeting, as hard spheres 5 Å across, and with the products' parting, by detailed balance with such a meeting (or for a single product, with its falling apart at kT/h). They're forward rates, in the limit of high pressure, with any complex in a steady state. An error of 10 kJ/mol changes one eightfold at 300 °C. The shared entropies' error can be tenfold too, and isn't in the spread."}, "known_errors": ["Against measurements on small molecules, ωB97M-V missed three of our five marks. Its reaction enthalpies are off by 7 kJ/mol on average (8%) in 27 cases with no transition metal, which passed, and by 20 (24%) in 14 with one, which missed. Its 16 rates of abstraction are off threefold on average, which passed. Its 12 other rates are off twentyfold, and their changes between like cases by 106%, which missed. The worst are its only two of transition metals: Ti(NMe2)4 with NH3 is ten million times too slow, for no known reason, and Fe(CO)4 with H2, which changes spin, 20,000 times too fast. Its 20 activation energies are off by 7 kJ/mol (42%), which missed. In that order CCSD(T), which lacks that Ti case, is off by 6%, 16%, elevenfold, eightfold and 21%. Four more cases have no calculated rate. Nearly all the rates are of silanes and germanes, and none is of Mo, W, Ru, Rh or Ir, nor of an exchange between centres, a silylation, an addition to an oxo or a transfer of O.", "In 47 random cases with a rate, most of them small, a separate search from other random starts gave one over ten times higher in 1 (2%), by 300,000 times, and over ten times lower in 2.", "DFT refines only the potential's lowest saddle for a stage, unless that fails. "], "molecules": {"Sc(N(CH3)2)3": {"spin": "singlet", "reacting_bonds": ["C–H 1.11 Å, order 0.95"], "charges_e": ["Sc +0.68", "C -0.07"], "dipole_D": 0.02, "symmetry_number": 6}, "OH": {"spin": "doublet", "dipole_D": 1.75, "symmetry_number": 1}, "Sc(CH3NCH2)(N(CH3)2)2": {"spin": "doublet", "charges_e": ["Sc +0.60"], "dipole_D": 0.98, "symmetry_number": 1}, "H2O": {"spin": "singlet", "reacting_bonds": ["O–H 0.96 Å, order 1.00"], "dipole_D": 2.05, "symmetry_number": 2}}, "reaction_enthalpy_at_298_K_kJ_mol": {"ωB97M-V": -150.2, "PW6B95-D3(BJ)": -155.2, "PBE0-D3(BJ)": -149.6, "r²SCAN-D4": -155.1, "range": "5.6 kJ/mol, 4% of their mean size", "signs": "agree"}, "of_which_zero_point_kJ_mol": -0.6, "reaction_entropy_at_298_K_J_mol_K": 19.2, "ωB97M-V_reaction_free_energy_at_1_bar_kJ_mol": {"100 °C": -157.3, "200 °C": -159.3, "300 °C": -161.3, "400 °C": -163.3}, "paths": [{"whole_spin": "doublet", "tries": 88, "path": "The lowest found. A lower one may exist.", "stages": [{"saddle_between": "the reactants' complex and the products' complex, by descents in DFT", "imaginary_mode_cm-1": "1189i", "enthalpy_over_the_free_reactants_at_298_K_kJ_mol": {"ωB97M-V": -215.6, "PW6B95-D3(BJ)": -217.1, "PBE0-D3(BJ)": -221.3, "r²SCAN-D4": -235.1, "range": "19.5 kJ/mol, 9% of their mean size", "signs": "agree"}, "of_which_zero_point_kJ_mol": -3.7, "entropy_at_298_K_J_mol_K": -134.6, "parting": ["C–H 1.42 Å, order 0.52"], "forming": ["O–H 1.23 Å, order 0.43"], "other_bonds_between_the_two": ["Sc–O 2.12 Å, order 0.52"], "charge_on_the_first_reactants_atoms_e": 0.13, "spin_on_them": 0.92, "structure_Å": "Sc 0.00 0.00 0.00; C 3.06 -0.38 0.37; H 3.65 0.19 1.12; H 3.61 -1.32 0.17; H 3.06 0.21 -0.56; N 1.71 -0.61 0.82; C 1.66 -1.35 2.06; H 2.14 -2.35 1.99; H 2.16 -0.81 2.89; H 0.61 -1.52 2.37; C -0.90 1.36 -2.50; H -0.47 2.29 -2.91; H -1.64 1.66 -1.73; H -1.47 0.87 -3.32; N 0.10 0.48 -1.93; C 1.09 0.07 -2.90; H 1.66 0.93 -3.32; H 1.82 -0.61 -2.44; H 0.63 -0.46 -3.76; C -0.42 1.63 2.69; H -0.69 0.82 3.38; H -0.79 2.58 3.12; H 0.68 1.68 2.63; N -0.98 1.41 1.36; C -2.34 1.24 1.31; H -2.93 1.53 2.20; H -2.81 1.54 0.36; H -2.28 -0.16 1.02; O -1.70 -1.13 0.56; H -2.28 -1.73 0.08"}], "lowest_complexes_found": [{"what": "the reactants' complex", "enthalpy_over_the_free_reactants_at_298_K_kJ_mol": {"ωB97M-V": -303.0, "PW6B95-D3(BJ)": -317.5, "PBE0-D3(BJ)": -312.4, "r²SCAN-D4": -334.1, "range": "31.1 kJ/mol, 10% of their mean size", "signs": "agree"}, "entropy_at_298_K_J_mol_K": -131.0, "parting": ["C–H 1.10 Å, order 0.95"], "forming": ["O–H 2.88 Å, order 0.00"], "other_bonds_between_the_two": ["Sc–O 1.91 Å, order 0.88"], "charge_on_the_first_reactants_atoms_e": 0.31, "spin_on_them": 1.0}]}], "rates": {"°C": [100, 200, 300, 400], "log10_rate_constant_cm3_per_molecule_and_s": {"ωB97M-V": [-9.3, -9.2, -9.2, -9.1], "PW6B95-D3(BJ)": [-9.3, -9.2, -9.2, -9.1], "PBE0-D3(BJ)": [-9.3, -9.2, -9.2, -9.1], "r²SCAN-D4": [-9.3, -9.2, -9.2, -9.1], "range": [0.0, 0.0, 0.0, 0.0]}, "ωB97M-V_log10_chance_per_collision": [0.0, 0.0, 0.0, 0.0], "ωB97M-V_limited_at_300_°C_by": "the reactants' meeting, so this is only a ceiling, and the need to line up can make the real rate far lower", "ωB97M-V_tunnelling_factor_at_the_highest_saddle": [1.0, 1.0, 1.0, 1.0]}, "doubts": ["Some of these results are doubtful; see the notes after them."], "notes_on_the_results": {"doubts": ["Its highest saddle lies below the free reactants in electronic energy, where transition-state theory overstates the rate.", "At 100 °C and 1 bar a complex's free energy in ωB97M-V is 97 kJ/mol under both the free reactants' and the products'. So once collisions have cooled it the pair can be held there, and the products may come far more slowly than this rate, which counts only free reactants."]}, "run_times": ["search over shapes, conformers and spins, with the learned potential OrbMol-v2, 2 runs (27 to 28 atoms): 89 to 118 s each on 16 vCPUs (AMD EPYC).", "ωB97X-D3(BJ) relaxations and vibrations, and single points in four functionals, in PySCF, 2 runs (27 to 28 atoms): 1,574 to 2,967 s each on 16 vCPUs (AMD EPYC).", "search over shapes, conformers and spins, with the learned potential OrbMol-v2, 2 runs (2 to 3 atoms): 9 to 13 s each on 4 vCPUs (Intel Xeon).", "ωB97X-D3(BJ) relaxations and vibrations, and single points in four functionals, in PySCF, 2 runs (2 to 3 atoms): 7 to 18 s each on 4 vCPUs (AMD EPYC).", "search for a reaction's path, with the learned potential OrbMol-v2 (30 atoms): 967 s on 16 vCPUs (AMD EPYC).", "ωB97X-D3(BJ) single points along a path, and a saddle search from its top, in PySCF (30 atoms): 12,400 s on 16 vCPUs (AMD EPYC).", "ωB97X-D3(BJ) relaxation of a complex, its vibrations, and single points in four functionals, in PySCF (30 atoms): 4,798 s on 16 vCPUs (Intel Xeon)."]}